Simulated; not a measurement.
{"series": "Adsorption of the hydrides of C, N, O and F on aminated monoclinic HfO₂(001), with 3.8 bridging NH₂ and 3.8 bridging OH per nm²", "what_changes": "the element", "about": "These values are gathered from the members' own records, and the series may have further members that aren't given here. A pair of members is compared in the methods that have both. The methods disagree on it if two put it in opposite orders, each by more than any stated margin, and it's otherwise too close to tell if one is within that margin. Signs are counted likewise. A percentage is null where the mean size is within the margin. Agreement between methods doesn't show that they're right.", "quantities": [{"quantity": "adsorption energy, in eV", "methods_and_checks": ["Plane-wave PAW DFT, with one adsorbate in a periodic slab's cell. A learned potential proposed the poses, r²SCAN+rVV10 relaxed the best, and the other functionals took its lowest structure, which they relaxed again on metals and left as it was elsewhere, so another form may be lower in them. Each value is for the lowest structure found in which the adsorbate stays whole, counted from the clean slab and the free adsorbate, and is negative for binding. A member that reacted in every start, or in effect in its lowest structure, is missing. Reactions weren't searched for and no barrier was calculated, so a member with no remark on a lower product may be only metastable too. Members can also differ in their cell, as each one's coverage shows, and unlike surfaces in their slab's thickness and in how fully they're ended."], "members": [{"member": "CH4", "note": "0.9 per nm²; no bond to the surface; counted from a metastable form of the clean slab; its class is unchecked against measurements", "r²SCAN+rVV10": -0.23, "rev-vdW-DF2": -0.17, "RPBE-D3": -0.24, "HSE06-D3": -0.25, "ωB97M-V": -0.24}, {"member": "NH3", "note": "0.9 per nm²; N bonded to the surface's Hf at 2.42 Å, hydrogen-bonded; counted from a metastable form of the clean slab; its class is unchecked against measurements", "r²SCAN+rVV10": -0.96, "rev-vdW-DF2": -0.81, "RPBE-D3": -0.76, "HSE06-D3": -0.91, "ωB97M-V": -0.97}, {"member": "H2O", "note": "0.9 per nm²; O bonded to the surface's Hf at 2.41 Å, hydrogen-bonded; counted from a metastable form of the clean slab; the search also met a lower product of a reaction, at -1.62 eV in r²SCAN+rVV10; its class is unchecked against measurements", "r²SCAN+rVV10": -0.89, "rev-vdW-DF2": -0.73, "RPBE-D3": -0.6, "HSE06-D3": -0.78, "ωB97M-V": -0.87}, {"member": "HF", "note": "0.9 per nm²; H partly bonded to the surface's Hf at 2.75 Å, hydrogen-bonded; counted from a metastable form of the clean slab; the search also met a lower product of a reaction, at -2.19 eV in r²SCAN+rVV10; its class is unchecked against measurements", "r²SCAN+rVV10": -0.49, "rev-vdW-DF2": -0.4, "RPBE-D3": -0.39, "HSE06-D3": -0.42, "ωB97M-V": -0.38}], "agreement": {"margin": 0.05, "all methods": {"on_each_member's_sign": {"agree": 4, "disagree": 0}, "on_each_pair's_order": {"agree": 6, "disagree": 0}}, "rev-vdW-DF2 against r²SCAN+rVV10": {"on_each_member's_sign": {"agree": 4, "disagree": 0}, "on_each_pair's_order": {"agree": 6, "disagree": 0}, "mean_difference": 0.115, "mean_absolute_difference_as_percent_of_the_mean_size": 17.9, "mean_absolute_difference_in_changes_between_members_as_percent_of_their_mean_size": 13.9}, "RPBE-D3 against r²SCAN+rVV10": {"on_each_member's_sign": {"agree": 4, "disagree": 0}, "on_each_pair's_order": {"agree": 6, "disagree": 0}, "mean_difference": 0.145, "mean_absolute_difference_as_percent_of_the_mean_size": 23.3, "mean_absolute_difference_in_changes_between_members_as_percent_of_their_mean_size": 38.6}, "HSE06-D3 against r²SCAN+rVV10": {"on_each_member's_sign": {"agree": 4, "disagree": 0}, "on_each_pair's_order": {"agree": 6, "disagree": 0}, "mean_difference": 0.0525, "mean_absolute_difference_as_percent_of_the_mean_size": 9.7, "mean_absolute_difference_in_changes_between_members_as_percent_of_their_mean_size": 15.8}, "ωB97M-V against r²SCAN+rVV10": {"on_each_member's_sign": {"agree": 4, "disagree": 0}, "on_each_pair's_order": {"agree": 6, "disagree": 0}, "mean_difference": 0.0275, "mean_absolute_difference_as_percent_of_the_mean_size": 5.8, "mean_absolute_difference_in_changes_between_members_as_percent_of_their_mean_size": 15.1}}}]}